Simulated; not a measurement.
{"series": "Wet etching by HO₂⁻, as an oxidant, with 1 further water molecule: Si(SiH₃)–SiH₃, with H or F on the centre", "what_changes": "the number of F groups on the centre", "about": "These values are gathered from the members' own records, and the series may have further members that aren't given here. A pair of members is compared in the methods that have both. The methods disagree on it if two put it in opposite orders, each by more than any stated margin, and it's otherwise too close to tell if one is within that margin. Signs are counted likewise. A percentage is null where the mean size is within the margin. Agreement between methods doesn't show that they're right.", "quantities": [{"quantity": "the free-energy barrier at 25 °C, in kJ/mol, as the largest rise from the separate reactants, their complex or an intermediate", "methods_and_checks": ["Each cluster is a free molecule, whose name gives the bond that breaks after a dash, or as atoms 1 and 2 of its SMILES, and one step's rate isn't a film's etch rate. The functionals' values are def2-TZVPD single points by PySCF 2.15.1, in SMD water unless another continuum is named, on B3LYP-D4's structures, which a learned potential proposed, and with B3LYP-D4's vibrations. Any CCSD(T) is Psi4 1.11's DLPNO, with MP2's correction to the basis limit and ωB97M-V's solvation. The separate reactants are the cluster alone, and the etchant with its waters, each at 1 mol/L but for water, which is pure. Every method's barrier is along the path whose top is the lowest found by ωB97M-V, though it may start from a minimum beside that path, and every method's highest free energy is on that same path, which needn't be the lowest by the other methods. These calculations missed their check against measurements. ωB97M-V's barriers are 13 kJ/mol (17%) off on average for molecules in water, and order 49 of 53 clearly different pairs rightly, but its differences are about as far off as the measured ones are large. Against films' etch rates it's 27 kJ/mol (30%) off for Si, Ge and their compounds, and 44 (54%) too low for metals' oxides. It orders only 24 of 35 clear pairs of films rightly, and wrongly makes nitride faster than silica in dilute HF, and Ge slower than Si in H₂O₂.", "The continuum alone hydrates a small ion too weakly, so with few waters the separate reactants lie too high, by tens of kJ/mol where there are none, and the levels above them are too low. The barrier can still be much higher, with so little water to carry a proton or hydrate the group that leaves.", "In our oxidations by peroxides, ωB97M-V is on average 14 kJ/mol (about 12% of the barrier) above CCSD(T) at 100 highest saddles whose O–O is over 1.7 Å, by up to 49, but on average level with it at 292 shorter ones. So a barrier with a long O–O is probably too high, and its choice between two mechanisms with unlike O–O lengths is unreliable.", "The products' complex is the lowest oxidised form that was found, which may lie further steps beyond the last saddle."], "members": [{"member": "SiH₂(SiH₃)–SiH₃", "note": "Oxidation in several steps.", "ωB97M-V": 36.5, "PBE0-D3(BJ)": 30.6, "r²SCAN-D4": 25.1, "LC-ωPBE-D3(BJ)": 60.7, "CCSD(T)": 31.6, "ωB97M-V in C-PCM": 26.1}, {"member": "Si(SiH₃)F₂–SiH₃", "note": "Oxidation in several steps.", "ωB97M-V": 27.3, "PBE0-D3(BJ)": 26.1, "r²SCAN-D4": 20.2, "LC-ωPBE-D3(BJ)": 41.2, "CCSD(T)": 24.7, "ωB97M-V in C-PCM": 27.6}], "agreement": {"margin": 4.0, "all methods": {"on_each_member's_sign": {"agree": 2, "disagree": 0}, "on_each_pair's_order": {"agree": 0, "disagree": 0, "too_close_to_tell": 1}}, "PBE0-D3(BJ) against ωB97M-V": {"on_each_member's_sign": {"agree": 2, "disagree": 0}, "on_each_pair's_order": {"agree": 1, "disagree": 0}, "mean_difference": -3.55, "mean_absolute_difference_as_percent_of_the_mean_size": 11.1, "mean_absolute_difference_in_changes_between_members_as_percent_of_their_mean_size": 51.1}, "r²SCAN-D4 against ωB97M-V": {"on_each_member's_sign": {"agree": 2, "disagree": 0}, "on_each_pair's_order": {"agree": 1, "disagree": 0}, "mean_difference": -9.25, "mean_absolute_difference_as_percent_of_the_mean_size": 29.0, "mean_absolute_difference_in_changes_between_members_as_percent_of_their_mean_size": 46.7}, "LC-ωPBE-D3(BJ) against ωB97M-V": {"on_each_member's_sign": {"agree": 2, "disagree": 0}, "on_each_pair's_order": {"agree": 1, "disagree": 0}, "mean_difference": 19.1, "mean_absolute_difference_as_percent_of_the_mean_size": 59.7, "mean_absolute_difference_in_changes_between_members_as_percent_of_their_mean_size": 112.0}, "CCSD(T) against ωB97M-V": {"on_each_member's_sign": {"agree": 2, "disagree": 0}, "on_each_pair's_order": {"agree": 1, "disagree": 0}, "mean_difference": -3.75, "mean_absolute_difference_as_percent_of_the_mean_size": 11.8, "mean_absolute_difference_in_changes_between_members_as_percent_of_their_mean_size": 25.0}, "ωB97M-V in C-PCM against ωB97M-V": {"on_each_member's_sign": {"agree": 2, "disagree": 0}, "on_each_pair's_order": {"agree": 0, "disagree": 0, "too_close_to_tell": 1}, "mean_difference": -5.05, "mean_absolute_difference_as_percent_of_the_mean_size": 16.8, "mean_absolute_difference_in_changes_between_members_as_percent_of_their_mean_size": 116.3}}}, {"quantity": "the path's highest free energy above the separate reactants at 25 °C, in kJ/mol", "methods_and_checks": ["Each cluster is a free molecule, whose name gives the bond that breaks after a dash, or as atoms 1 and 2 of its SMILES, and one step's rate isn't a film's etch rate. The functionals' values are def2-TZVPD single points by PySCF 2.15.1, in SMD water unless another continuum is named, on B3LYP-D4's structures, which a learned potential proposed, and with B3LYP-D4's vibrations. Any CCSD(T) is Psi4 1.11's DLPNO, with MP2's correction to the basis limit and ωB97M-V's solvation. The separate reactants are the cluster alone, and the etchant with its waters, each at 1 mol/L but for water, which is pure. Every method's barrier is along the path whose top is the lowest found by ωB97M-V, though it may start from a minimum beside that path, and every method's highest free energy is on that same path, which needn't be the lowest by the other methods. These calculations missed their check against measurements. ωB97M-V's barriers are 13 kJ/mol (17%) off on average for molecules in water, and order 49 of 53 clearly different pairs rightly, but its differences are about as far off as the measured ones are large. Against films' etch rates it's 27 kJ/mol (30%) off for Si, Ge and their compounds, and 44 (54%) too low for metals' oxides. It orders only 24 of 35 clear pairs of films rightly, and wrongly makes nitride faster than silica in dilute HF, and Ge slower than Si in H₂O₂.", "The continuum alone hydrates a small ion too weakly, so with few waters the separate reactants lie too high, by tens of kJ/mol where there are none, and the levels above them are too low. The barrier can still be much higher, with so little water to carry a proton or hydrate the group that leaves.", "In our oxidations by peroxides, ωB97M-V is on average 14 kJ/mol (about 12% of the barrier) above CCSD(T) at 100 highest saddles whose O–O is over 1.7 Å, by up to 49, but on average level with it at 292 shorter ones. So a barrier with a long O–O is probably too high, and its choice between two mechanisms with unlike O–O lengths is unreliable.", "The products' complex is the lowest oxidised form that was found, which may lie further steps beyond the last saddle."], "members": [{"member": "SiH₂(SiH₃)–SiH₃", "ωB97M-V": 36.5, "PBE0-D3(BJ)": 30.6, "r²SCAN-D4": 25.1, "LC-ωPBE-D3(BJ)": 60.7, "CCSD(T)": 31.6, "ωB97M-V in C-PCM": 19.3}, {"member": "Si(SiH₃)F₂–SiH₃", "ωB97M-V": 19.4, "PBE0-D3(BJ)": 26.1, "r²SCAN-D4": 20.2, "LC-ωPBE-D3(BJ)": 25.1, "CCSD(T)": 24.7, "ωB97M-V in C-PCM": 14.3}], "agreement": {"margin": 4.0, "all methods": {"on_each_member's_sign": {"agree": 2, "disagree": 0}, "on_each_pair's_order": {"agree": 1, "disagree": 0}}, "PBE0-D3(BJ) against ωB97M-V": {"on_each_member's_sign": {"agree": 2, "disagree": 0}, "on_each_pair's_order": {"agree": 1, "disagree": 0}, "mean_difference": 0.4, "mean_absolute_difference_as_percent_of_the_mean_size": 22.5, "mean_absolute_difference_in_changes_between_members_as_percent_of_their_mean_size": 73.7}, "r²SCAN-D4 against ωB97M-V": {"on_each_member's_sign": {"agree": 2, "disagree": 0}, "on_each_pair's_order": {"agree": 1, "disagree": 0}, "mean_difference": -5.3, "mean_absolute_difference_as_percent_of_the_mean_size": 21.8, "mean_absolute_difference_in_changes_between_members_as_percent_of_their_mean_size": 71.3}, "LC-ωPBE-D3(BJ) against ωB97M-V": {"on_each_member's_sign": {"agree": 2, "disagree": 0}, "on_each_pair's_order": {"agree": 1, "disagree": 0}, "mean_difference": 15.0, "mean_absolute_difference_as_percent_of_the_mean_size": 53.5, "mean_absolute_difference_in_changes_between_members_as_percent_of_their_mean_size": 108.2}, "CCSD(T) against ωB97M-V": {"on_each_member's_sign": {"agree": 2, "disagree": 0}, "on_each_pair's_order": {"agree": 1, "disagree": 0}, "mean_difference": 0.2, "mean_absolute_difference_as_percent_of_the_mean_size": 18.2, "mean_absolute_difference_in_changes_between_members_as_percent_of_their_mean_size": 59.6}, "ωB97M-V in C-PCM against ωB97M-V": {"on_each_member's_sign": {"agree": 2, "disagree": 0}, "on_each_pair's_order": {"agree": 1, "disagree": 0}, "mean_difference": -11.1, "mean_absolute_difference_as_percent_of_the_mean_size": 39.9, "mean_absolute_difference_in_changes_between_members_as_percent_of_their_mean_size": 70.8}}}]}